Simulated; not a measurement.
{"formula": "CuCo4GaS8", "space_group": "F-43m", "property": "surface energy and band edges", "of": {"face": "(2 1 1)", "terminations": ["CuCo (out of CuCo2GaS2), with 2 S at 1.06 Å, CuCo2S (out of CuCo2GaS2) at 1.94 Å and S at 2.14 Å beneath it as cut", "GaS (out of CuCo2GaS2), with S at 0.21 Å, 2 Co at 0.99 Å, 2 S at 1.08 Å, S at 1.73 Å, CoGaS2 (out of CuCo2GaS2) at 1.95 Å and S at 2.16 Å beneath it as cut"]}, "method": {"name": "r²SCAN on a slab", "program": "dft"}, "notes": ["The cut isn't flat, but goes round some atoms.", "The cut breaks 9.0 Co–S (2.29 Å), 3.6 Cu–S (2.29 Å) and 1.8 Ga–S (2.29 Å) bonds per nm², for the two new faces together.", "The slab's two sides differ, so its energy and stress are their means, and any pair of numbers is in the order of the terminations.", "The slab is bare and stoichiometric. A learned potential (PET-OMat) chose its cut.", "The remaining notes are on the crystal's structure and ground state.", "r²SCAN puts Cu's and Ag's filled d levels too high, so such a compound's gap is typically 0.6 to 1.1 eV too narrow, and can close."], "caution": "Some of these results are doubtful; see the notes after them.", "values": {"mean_surface_energy_J_per_m2": null, "ionisation_energy_eV": null, "electron_affinity_eV": null}, "structure": {"cell": {"a": 9.534}, "sites": [["Cu", "4a", 0, 0, 0], ["Co", "16e", 0.6277, 0.6277, 0.6277], ["Ga", "4c", 0.25, 0.25, 0.25], ["S", "16e", 0.3886, 0.3886, 0.3886], ["S", "16e", 0.8615, 0.8615, 0.8615]], "relaxed_in": "r²SCAN", "starting_structure": "a guess, made by putting other elements into another crystal's structure, and relaxing or resizing it with learned potentials", "slab": {"atoms": 126, "thickness_A": 17.5, "surface_cell": {"a": 6.74, "b": 16.51, "gamma": 90.0}}}, "ground_state": {"method": "r²SCAN", "program": "dft", "energy_above_hull_meV_per_atom": 0, "magnetic_order": "none"}, "notes_on_the_results": {"notes": ["As cut, the slab has an electric field inside, from a polar cut or from charge that passes between its sides, and it wasn't relaxed. Another termination of this face needn't have one. Such a field tilts a slab's levels, and makes its energy depend on its thickness. So its figures are unreliable, and none is given as a value."], "on_the_method": {"known_error": "None applies, since it gives no value."}}, "run_times": {"this_property": ["The learned potential PET-OMat, first guess at the structure, which DFT may not use (14 atoms): 8 s on 4 vCPUs (AMD EPYC).", "The learned potential PET-OMat, screening and relaxations of candidate slabs, 5 runs (at most 128 atoms): from 79 s (1 face) to 4.3 min (7 faces) on 16 vCPUs, summing to 13 min.", "r²SCAN single point, 27 runs: from 17 s (14 atoms, 180 k-points) to 12 min (126 atoms, 36 k-points, cell with vacuum) on 16 vCPUs, summing to 62 min.", "r²SCAN single point, 8 runs (14 atoms): from 15 s (150 k-points) to 5.7 min (1,035 k-points) on 4 vCPUs (AMD EPYC), summing to 15 min.", "r²SCAN relaxation in a fixed cell, 8 runs (cell with vacuum): from 45 s (56 atoms, 12 k-points, 5 steps) to 3.5 min (84 atoms, 24 k-points, 5 steps) on 16 vCPUs (AMD EPYC), summing to 14 min.", "r²SCAN single point with band energies (140 atoms, 15 k-points, bands at 14 k-points, cell with vacuum): 8.2 min on 16 vCPUs (AMD EPYC).", "r²SCAN single point with band energies, 2 runs (14 atoms, bands at 1 k-point): 5 s (4×4×4 k-mesh) and 5 s (5×5×5 k-mesh) on 4 vCPUs (AMD EPYC).", "HSE06 single point with band energies (14 atoms, 4×4×4 k-mesh, bands at 3 k-points): 39 s on 16 vCPUs (AMD EPYC).", "HSE06 single point, 3 runs (cell with vacuum): from 3.6 min (56 atoms, 9 k-points) to 6.0 min (84 atoms, 6 k-points) on 16 vCPUs (AMD EPYC), summing to 14 min.", "Together these used 31 vCPU-hours.", "These runs were for 8 cuts of its faces together."]}}